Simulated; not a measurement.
{"film": "amorphous In–Ga–Zn oxide (In:Ga:Zn = 1:3:6)", "defect": "one added F", "series": "Added F atoms in amorphous In–Ga–Zn oxide (In:Ga:Zn = 1:3:6), from site to site", "method": "Plane-wave PAW DFT in our DFT code, at the one k-point (¼, ¼, ¼) and at the film's own fixed lattice. r²SCAN found the structures, with the middle of a smooth cutoff at 330 eV in the searches and then at 540 eV. HSE06, DD-PBE0 and HISS are single points at those structures, at 510 eV. DD-PBE0 has 1/ε∞ = 0.288 of exact exchange, by the film's calculated ε∞, and HISS is a double range-separated hybrid. An even number of electrons was relaxed without spin, and then tested for a lower magnetic state in r²SCAN, but not in the hybrids. \"HSE06, relaxed\" is no single point, but has each structure converged again in HSE06. At each charge DFT relaxed starting structures about the site. Where a first round of those gave a form of the wanted sort, with an even number of electrons, a learned potential proposed more. The lowest form of that sort was taken, which needn't be the lowest in the cell. Where hops were searched, it then settled, step by step, into any lower minimum that it reaches with its charge kept, either over less than 0.2 eV or, if that minimum is no hop away, by a way no higher than its lowest hop. The film wasn't annealed about it. Only the ion F⁻ was searched, between the film's atoms or in the place of an O that it pushes out. The first starts lay within about 3.5 Å of the chosen O, and were followed wherever they relaxed to. A hop moves the defect by over 1.5 Å, or changes which anions are bonded to each other. It keeps its charge all the way, and in r²SCAN has a barrier back of at least 0.15 eV. Ways on which the charge leaves for a band weren't aimed at, and don't count. A move of under 2.5 Å counts only if the ion both loses a metal and gains one. Changing places with an O was hardly searched. A hop may only cross the void that it's in, and leaving that can take several times as much, so the lowest doesn't show how mobile it is. A hop's barrier is r²SCAN's highest saddle over the start, with no zero-point energy or correction for images. Where it has several, those within 0.1 eV of that one were tested too, and some lower ones, as where its prefactor is large. Its rate adds the waiting time over any of them that lengthens the wait by a quarter or more in some method. An untested one may still be the slowest. A rate is along that one way, and counts no time in any minimum but the start. A hop's end may fall further. A single hop may be undone, so these aren't the activation energies of diffusion. Climbing-image nudged elastic bands (NEBs) ran towards the likeliest neighbouring minima. A saddle was sought at each hump, and any that converged was relaxed down both sides, until saddles, or NEBs with no hump, joined the two ends, or a few rounds had run. The lowest hops found are given, with each sort of end in turn. Rates are from harmonic transition-state theory with quantum modes and no thermal expansion, times Skodje and Truhlar's tunnelling factor for a parabolic barrier. A prefactor is one saddle's rate divided by exp(−barrier/kT), so it includes the zero-point energy, which the barrier leaves out. Every method's rate has r²SCAN's prefactor, in which any other mode within 15 cm⁻¹ of zero counts as 15. The modes are the whole cell's, at the lower cutoff. Structures and charges are r²SCAN's. A way that was still unjoined after a few rounds of NEBs was dropped, unless those put it under every joined hop, in which case more were run. In, Ga and Zn count as bonded to O, F or N within 2.65, 2.35 and 2.5 Å, and to Cl within 0.35 more. Two anions are bonded within 2.1 Å, or 2.3 with Cl. A metal's count of O leaves out an added O₂. Its bond to O is broken or made if it passes that length by 0.15 Å on both sides.", "film's_making": "The film is modelled by 8 cubic, periodic and stoichiometric cells of 154 atoms, with no surface and no hydrogen of their own. A learned potential cooled each from a melt, at 10 K/ps from 1,900 to 700 K, at no pressure. r²SCAN relaxed the cells to zero pressure, though a cube keeps a shear stress of about 1 GPa, and aged them: it put a vacancy (neutral, and +2) or a proton at each O, or a hydride beside each metal atom, relaxed, undid that and relaxed again, and kept any form that was over 0.04 eV lower with no O–O or metal–metal bond. A wider search can still find lower ones. A sputtered or ALD film isn't made so, and its structure may differ.", "known_errors": "At 14 sites of seven such defects in two compositions, r²SCAN's search was repeated with about twice the starts and paths. Two, of F and Cl in an O's place, found lower starts and hadn't ended. Of the others' 14 lowest barriers, eight stayed within 0.05 eV, and six fell, by 3 to 23%, so a lower hop is often missed. Converged again in cells four times as large, in r²SCAN at the lower cutoff, 13 barriers moved by 0.06 eV (root mean square; 4% of their mean), and one of them by about 20%. Another, which moves 26 atoms, didn't converge there. At the same structures, 94 r²SCAN barriers, none of them O₂'s, differed in VASP by 0.05 eV (root mean square; 4% of their mean), and the oxide ion's by 9%. Against the RPA at the same structures, 131 barriers of F, Cl, N₂ and the oxide ion differed by 8% in r²SCAN, 4% in HSE06, 5% in DD-PBE0 and 14% in HISS (root mean squares, over their mean of 1.3 eV). These defects' prefactors weren't tested, and nor was the harmonic approximation.", "lab_check": "We know of no measured barrier or rate that is surely this defect's, so these values are unchecked.", "cell": {"atoms": "In7 Ga21 Zn42 O84", "side_Å": 12.36, "film's_density_g/cm³": 5.44}, "site": "cell 5, site 132, an O that was chosen at random, apart from its cell's others", "charges": [{"charge": "−1", "start": {"it_is": "a fluoride ion", "its_anions": [{"atom": "F", "its_metals_(and_how_many_O_each_has)": "Zn at 2.00 Å (3 O), Zn at 2.19 Å (4 O), Zn at 2.26 Å (4 O)", "Bader_charge_e": -0.81}]}, "search": "21 relaxations at neighbouring places, 20 NEBs and 18 saddles, some of which may be the same", "hops": [{"hop": "F moves to another place", "its_move_Å": 3.81, "its_metals": {"kept": "Zn", "lost": "Zn2", "gained": "InGaZn"}, "saddles_on_the_way": 2, "at_the_highest": "a rearrangement on the way", "film's_change": {"furthest_move": "F by 3.81 Å", "move_over_0.5_Å": "1 F, 1 Zn and 2 O", "bonds_broken": "1 In–O and 2 Zn–O", "bonds_made": "1 Zn–O"}, "saddle": {"its_unstable_mode_moves_most": "Zn", "its_anions": [{"atom": "F", "its_metals_(and_how_many_O_each_has)": "Zn at 2.00 Å (3 O), Zn at 2.19 Å (4 O), In at 2.49 Å (5 O)", "Bader_charge_e": -0.81}], "moving_O's_metals": "Ga at 1.89 Å (5 O), Zn at 2.01 Å (4 O), Zn at 2.20 Å (4 O)", "atoms_within_3.5_Å_of_the_moving_O_xyz": "O 0.00 0.00 0.00; Ga 1.14 0.51 -1.42; Zn 0.06 -1.92 -0.58; Zn 1.05 -0.92 1.70; O 1.81 -1.43 -1.30; Zn -2.21 -0.61 -1.40; O 0.97 2.46 -0.80; O 2.28 0.72 1.43; Ga 1.44 2.31 1.01; O -0.72 -2.69 0.97; O -1.15 -2.09 -2.03; Zn -1.24 0.96 2.74; O 0.37 0.52 -3.10; O -2.01 2.17 -1.51; O -2.33 -0.71 2.28; O -0.03 2.64 2.19; O 0.39 -0.19 3.46", "imaginary_wavenumber_cm⁻¹": 68}, "end": {"it_is": "a fluoride ion", "its_anions": [{"atom": "F", "its_metals_(and_how_many_O_each_has)": "Zn at 1.95 Å (4 O), Ga at 2.26 Å (4 O), In at 2.28 Å (5 O), Zn at 2.50 Å (3 O)", "Bader_charge_e": -0.8}]}, "end_over_the_start_eV": {"r²SCAN": 0.69, "HSE06": 0.66, "DD-PBE0": 0.63, "HISS": 0.54, "HSE06, relaxed": 0.67}, "barrier_eV": {"r²SCAN": 1.31, "HSE06": 1.29, "DD-PBE0": 1.26, "HISS": 1.15, "HSE06, relaxed": 1.29}, "barrier's_range_across_methods": {"eV": 0.16, "percent_of_their_mean": 13}, "zero-point_change_eV": 0.04, "rates": {"100 °C": {"prefactor_THz": 3.5, "log10_of_the_rate_per_second": {"r²SCAN": -5.1, "HSE06": -4.8, "DD-PBE0": -4.5, "HISS": -3.0, "HSE06, relaxed": -4.9}, "range_in_decades": 2.1}, "250 °C": {"prefactor_THz": 4.8, "log10_of_the_rate_per_second": {"r²SCAN": 0.1, "HSE06": 0.3, "DD-PBE0": 0.5, "HISS": 1.6, "HSE06, relaxed": 0.2}, "range_in_decades": 1.5}, "400 °C": {"prefactor_THz": 5.5, "log10_of_the_rate_per_second": {"r²SCAN": 2.9, "HSE06": 3.1, "DD-PBE0": 3.3, "HISS": 4.1, "HSE06, relaxed": 3.0}, "range_in_decades": 1.2}}}, {"hop": "F moves to another place", "its_move_Å": 4.6, "its_metals": {"kept": "none", "lost": "Zn3", "gained": "InZn2"}, "saddles_on_the_way": 1, "film's_change": {"furthest_move": "F by 4.60 Å", "move_over_0.5_Å": "1 F and 1 O", "bonds_broken": "1 Zn–O", "bonds_made": "1 Zn–O"}, "saddle": {"its_unstable_mode_moves_most": "F", "its_anions": [{"atom": "F", "its_metals_(and_how_many_O_each_has)": "Zn at 1.95 Å (3 O), Zn at 2.04 Å (3 O), Zn at 2.37 Å (3 O)", "Bader_charge_e": -0.81}], "atoms_within_3.5_Å_of_the_moving_F_xyz": "F 0.00 0.00 0.00; Zn -1.70 -0.93 0.19; Zn 0.47 1.75 -0.93; Zn 1.75 -1.21 -1.03; O -1.15 -0.57 2.06; O 1.46 0.39 -1.91; Zn 0.70 -1.15 2.13; O 2.23 -1.14 0.95; O -1.07 2.63 -0.25; Zn -1.21 1.37 2.24; O -1.36 -2.63 -0.62; O -3.27 0.00 -0.40", "imaginary_wavenumber_cm⁻¹": 48}, "end": {"it_is": "a fluoride ion", "its_anions": [{"atom": "F", "its_metals_(and_how_many_O_each_has)": "Zn at 2.09 Å (4 O), In at 2.12 Å (5 O), Zn at 2.13 Å (3 O)", "Bader_charge_e": -0.8}]}, "end_over_the_start_eV": {"r²SCAN": 0.85, "HSE06": 0.88, "DD-PBE0": 0.88, "HISS": 0.88, "HSE06, relaxed": 0.88}, "barrier_eV": {"r²SCAN": 1.59, "HSE06": 1.6, "DD-PBE0": 1.59, "HISS": 1.61, "HSE06, relaxed": 1.6}, "barrier's_range_across_methods": {"eV": 0.02, "percent_of_their_mean": 1}, "zero-point_change_eV": 0.02, "rates": {"100 °C": {"prefactor_THz": 2.0, "log10_of_the_rate_per_second": {"r²SCAN": -9.1, "HSE06": -9.3, "DD-PBE0": -9.2, "HISS": -9.4, "HSE06, relaxed": -9.4}, "range_in_decades": 0.3}, "250 °C": {"prefactor_THz": 2.4, "log10_of_the_rate_per_second": {"r²SCAN": -2.9, "HSE06": -3.0, "DD-PBE0": -3.0, "HISS": -3.1, "HSE06, relaxed": -3.1}, "range_in_decades": 0.2}, "400 °C": {"prefactor_THz": 2.5, "log10_of_the_rate_per_second": {"r²SCAN": 0.5, "HSE06": 0.4, "DD-PBE0": 0.5, "HISS": 0.4, "HSE06, relaxed": 0.4}, "range_in_decades": 0.1}}}], "barriers_of_the_other_hops_that_were_found,_in_r²SCAN_at_the_lower_cutoff_eV": [1.64, 1.86, 2.26, 2.32]}], "note_on_the_runs": "A run of rough relaxations has up to four, with the time of all and the steps of the longest.", "run_times": ["rough r²SCAN relaxations of a search, in our DFT code, 6 runs (155 atoms): 207 to 1,586 s each on 4 vCPUs (AMD EPYC, Intel Xeon).", "rough r²SCAN bands, with their saddles and descents, in our DFT code, 20 runs (155 atoms): 689 to 5,012 s each on 4 vCPUs (AMD EPYC, Intel Xeon).", "r²SCAN saddle search and single point, in our DFT code, 2 runs (155 atoms): 210 to 511 s each on 8 vCPUs (AMD EPYC, Intel Xeon).", "single points in HSE06, DD-PBE0, HISS, with the search for lower states, in our DFT code, 4 runs (155 atoms): 38 to 56 s each on one H100.", "HSE06 saddle search and single point, in our DFT code, 2 runs (155 atoms): 26 to 32 s each on one H100.", "r²SCAN relaxation and single point, in our DFT code, 2 runs (155 atoms): 375 to 393 s each on 8 vCPUs (Intel Xeon).", "HSE06 relaxation and single point, in our DFT code, 2 runs (155 atoms): 20 to 26 s each on one H100.", "the whole cell's rough r²SCAN force constants, by finite differences, in our DFT code, 4 runs (155 atoms): 174 to 201 s each on one H100.", "single points in r²SCAN, HSE06, DD-PBE0, HISS, with the search for lower states, in our DFT code, 2 runs (155 atoms): 51 to 56 s each on one H100."]}